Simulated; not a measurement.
{"formula": "BaAuGa2Sn", "space_group": "I4mm", "property": "Bader charges", "method": {"name": "r²SCAN, with Bader's analysis of the density", "program": "our DFT code", "known_error": "In our tests on over 100 crystals, our DFT code's and VASP's mean charges of an element differed by 0.01 e in the median, and by about 0.3 e at most, in perchlorates, where our DFT code's match a calculation with all the electrons."}, "notes": ["A Bader charge is not an oxidation state: in a salt it's usually smaller, and in an alloy it also counts how the atoms share the space.", "Our own script averages the atoms' charges, and gives any maximum of the density on a bond between two like atoms of a non-metal or metalloid to those atoms.", "Electrons between the atoms, as in an electride, count as an atom's unless the density has a maximum there.", "The values leave out spin–orbit coupling."], "structure": {"cell": {"a": 4.725, "c": 11.073}, "sites": [["Ba", "2a", 0, 0, 0], ["Au", "2a", 0, 0, 0.3634], ["Ga", "4b", 0, 0.5, 0.2599], ["Sn", "2a", 0, 0, 0.616]], "relaxed_in": "r²SCAN", "starting_structure": "a guess, made by putting other elements into another crystal's structure, and relaxing or resizing it with learned potentials"}, "values": {"mean_charges_e": {"Ba": 1.28, "Au": -1.08, "Ga": 0.1, "Sn": -0.4}, "mean_basin_volumes_Å3": {"Ba": 26.9, "Au": 27.9, "Ga": 19.8, "Sn": 29.3}}, "ground_state": {"method": "r²SCAN", "program": "our DFT code", "energy_above_hull_meV_per_atom": 0, "magnetic_order": "none"}, "run_times": {"this_property": ["Our DFT code, r²SCAN single point with Bader charges (5 atoms, 864 k-points): 23 s on 4 vCPUs (AMD EPYC)."]}}